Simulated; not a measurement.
{"series": "Si in place of Rh at the dislocations of Rh", "what_changes": "the dislocation", "about": "These values are gathered from the members' own records, and the series may have further members that aren't given here. A pair of members is compared in the methods that have both. The methods disagree on it if two put it in opposite orders, each by more than any stated margin, and it's otherwise too close to tell if one is within that margin. Signs are counted likewise. A percentage is null where the mean size is within the margin. Agreement between methods doesn't show that they're right.", "quantities": [{"quantity": "the binding energy at the best place found, in eV (positive for attraction)", "methods_and_checks": ["Plane-wave PAW DFT, on periodic arrays of dislocations 1 to 4 nm apart. PBEsol relaxed the structures, or RPBE those of Fe, Co and Ni, and the other methods are single points. This kind of calculation narrowly missed its check against measurements. r²SCAN gave 9 of 13 bindings within a factor of 1.5 (median error 18%), while H in Al, N in Fe, O in Ta and Ag in Al were 36 to 70% too weak. Differences between like cases had 13 of 16 signs right, but a median error of 53%, where 50% was allowed. That covers only the hosts Al, Fe, Ni, Cu, Ag, Ta and W."], "members": [{"member": "1/2⟨110⟩ edge dislocation", "r²SCAN": 0.6}, {"member": "1/2⟨110⟩ 60° dislocation", "PBEsol": 0.6}]}]}